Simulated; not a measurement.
{"material": "Fm-3m ZrO₂(111) on P2₁ Te₂O₅(10-1)", "family": "junctions of semiconductors and insulators", "design": {"substrate": "Te2O5", "film": "ZrO2 Fm-3m", "fit": 1}, "method": "One abrupt interface between two stoichiometric slabs in vacuum, at 0 K, with the film strained to the substrate. Indices are on the axes of each space group's standard setting. Each crystal was relaxed beforehand in r²SCAN+rVV10 in VASP. The learned potential PET-MAD ranked its faces and endings, and with D3 chose the arrangement, and but for magnetic metals and some other magnets set the film's thinning and inner displacements and each slab's far face, which DFT holds as they are. r²SCAN+rVV10 in our DFT code (PAW, 480 eV, dipole correction) relaxed up to 6 Å on each side of the interface, and the same atoms of each slab alone, for up to three pairs of endings. The values are those of the pair with the highest work of separation less the cost of its two cuts, which is the potential's less what the bare slabs gain in DFT. Band edges are those of the unstrained bulk crystals in HSE06, plus any spin–orbit shift from r²SCAN in VASP, lined up by the atoms' potentials in each slab's middle, and followed to the interface along any field there.", "check_against_measurements": {"summary": "The valence offsets were compared with published measurements on 103 pairs, whatever face was measured, and the conduction offsets on 40, many of them derived from measured gaps. They were 0.91 and 0.93 eV off (root mean square). Half of the valence offsets were within 0.38 eV, but 19 missed by over 1 eV, and the worst by 3.9 eV. Sorted afterwards, those with a face that is said to be made neutral by a partly filled plane, or with a warning of a field, did no better than predicting no change, and those with a gap of over 6 eV were about 1.2 eV off. The work and the dipole are unchecked. About a fifth of the library was added after this comparison: most of its magnets, ordered alloys and semimetals, every crystal of over 24 atoms, and those with Pr, Nd or a noble gas.", "properties": {"valence offset": {"bar": "missed, with a mean error in a change of 0.92 eV, against a bar of 0.35 and 1.76 for predicting no change", "least_change_taken_as_resolved": "0.95 eV"}, "conduction offset": {"bar": "missed, with a mean error in a change of 0.70 eV, against a bar of 0.35 and 1.42 for predicting no change", "least_change_taken_as_resolved": "0.95 eV"}}}, "known_limit": "Our DFT code often warns that a k-mesh, which is shifted off Γ, lacks the crystal's symmetry. For 107 bulk crystals with that warning, the HSE06 gaps were within 0.1 eV of VASP's. Its effect on the slabs is untested.", "warnings": ["Nothing tests how far the two crystals would react in time, or whether this interface could be grown. Other faces, endings or oxygen contents can give very different values."], "caution": "Some of these results are doubtful; see the notes after them.", "substrate": {"formula": "Te2O5", "space_group": "P2_1", "lattice_lengths_A": [5.371, 4.681, 7.903], "face": "(10-1)", "cells_in_the_ending": 1, "outer_planes_before_relaxing": "O₂, Te₂ at 0.9 Å, O₂ at 1.5 Å, O at 1.9 Å", "on_the_relaxed_bare_face": "each element's outermost atom lies at a depth of 0.0 Å for O and 1.1 Å for Te", "hse06_gap_eV": 3.33, "r2scan_rvv10_gap_without_spin_orbit_coupling_eV": 2.56, "spin_orbit_coupling_included": true, "bare_ionisation_energy_eV": 8.48, "bare_electron_affinity_eV": 5.14}, "film": {"formula": "ZrO2", "space_group": "Fm-3m", "lattice_lengths_A": [5.081, 5.081, 5.081], "face": "(111)", "cells_in_the_ending": 1, "outer_planes_before_relaxing": "O, Zr at 0.7 Å, O at 1.5 Å, O at 2.9 Å", "on_the_relaxed_bare_face": "each element's outermost atom lies at a depth of 0.0 Å for O and 0.8 Å for Zr", "note": "The lattice lengths are the unstrained crystal's, and the bare levels the strained film's.", "hse06_gap_eV": 5.0, "r2scan_rvv10_gap_without_spin_orbit_coupling_eV": 3.89, "spin_orbit_coupling_included": true, "bare_ionisation_energy_eV": 7.91, "bare_electron_affinity_eV": 2.92}, "fit": "7 cells of ZrO₂(111) on 2 of Te₂O₅(10-1), with [12-3] along [010], in 77.8 Å² and 259 atoms; the film is strained by +1.0% and −1.5% in the plane and +0.5% along its normal", "values": {"valence_offset_eV": 0.01, "conduction_offset_eV": 1.67, "work_of_separation_J_per_m2": 1.27, "shortest_distance_across_A": 1.9, "interface_dipole_eV": -0.56, "alignment": "between types I and II, as the two valence edges are nearly level"}, "standard_errors": {}, "definitions": {"valence_offset_eV": "The film's valence edge less the substrate's.", "conduction_offset_eV": "The film's conduction edge less the substrate's.", "work_of_separation_J_per_m2": "The energy to part the interface into two relaxed slabs, with the film still strained.", "shortest_distance_across_A": "The shortest distance between an atom of the substrate and one of the film.", "interface_dipole_eV": "How far joining raises the film's levels against the substrate's, from where a common vacuum level puts them."}, "search": ["the learned potential PET-MAD, with D3's dispersion, relaxed 32 placings, and has a work of separation of 1.27 J/m² for this one", "Te₂O₅ ends, before relaxing and in one cell of its face, in O₂, Te₂ at 0.9 Å, O₂ at 1.5 Å, O at 1.9 Å", "ZrO₂ ends, before relaxing and in one cell of its face, in O, Zr at 0.7 Å, O at 1.5 Å, O at 2.9 Å"], "other_endings": [], "bonding": "shortest distance across 1.90 Å (O–Te, the film's atom first); contacts within 1.17 times their covalent radii and 0.7 Å of both atoms' shortest: O–Te 3.9 per nm² at 1.90–2.05 Å, Zr–O 6.4 per nm² at 2.07–2.54 Å", "structure": {"cell_A": [[-9.362, 0.0, 0.0], [-4.681, -8.311, 0.0], [0.0, 0.0, 53.76]], "symbols": "O O Te Te O O O O O O Te Te O O O O Te Te O O O O O O Te Te O O O O Te Te O O O O O O Te Te O O O O Te Te O O O O O O Te Te O O O O Te Te O O O O O O Te Te O O O O Te Te O O O O O O Te Te O O O O Te Te O O O O O O Te Te O O O O Te Te O O O O O O Te Te O O O Zr O O Zr O O Zr O O Zr O O Zr O O Zr O O Zr O O Zr O O Zr O O Zr O O Zr O O Zr O O Zr O O Zr O O Zr O O Zr O O Zr O O Zr O O Zr O O Zr O O Zr O O Zr O O Zr O O Zr O O Zr O O Zr O O Zr O O Zr O O Zr O O Zr O O Zr O O Zr O O Zr O O Zr O O Zr O O Zr O O Zr O O Zr O O Zr O O Zr O O Zr O O Zr O O Zr O O Zr O O Zr O O Zr O O Zr O O Zr O O Zr O", "substrate_atoms": 112, "positions_from_the_learned_potential_A": [[-6.05, -1.43, 7.41], [-5.6, -6.95, 6.89], [-9.46, -2.91, 8.0], [-5.2, -8.16, 8.15], [-7.77, -3.71, 8.65], [-8.54, -1.23, 8.45], [-8.54, -6.95, 8.97], [-6.21, -8.26, 9.75], [-6.5, -5.56, 9.95], [-5.42, -3.03, 9.85], [-7.51, -7.09, 10.59], [-7.09, -3.8, 10.51], [-8.38, -0.31, 11.23], [-8.62, -5.72, 11.45], [-6.31, -7.14, 12.14], [-6.0, -4.25, 12.29], [-9.35, -0.77, 12.98], [-5.19, -5.77, 13.01], [-7.71, -1.41, 13.6], [-8.92, -7.33, 13.61], [-8.65, -4.67, 13.98], [-6.31, -6.0, 14.56], [-6.58, -3.34, 14.93], [-5.37, -0.94, 14.93], [-7.53, -4.9, 15.52], [-7.01, -1.59, 15.55], [-8.38, -6.41, 16.17], [-8.64, -3.57, 16.42], [-6.3, -4.97, 17.04], [-6.04, -2.12, 17.29], [-9.35, -6.95, 17.91], [-5.19, -3.64, 17.94], [-7.71, -7.59, 18.53], [-8.92, -5.19, 18.54], [-8.65, -2.53, 18.91], [-6.31, -3.87, 19.48], [-6.58, -1.21, 19.85], [-5.37, -7.12, 19.86], [-7.53, -2.76, 20.45], [-7.01, -7.76, 20.48], [-8.44, -4.29, 21.06], [-8.64, -1.47, 21.43], [-6.29, -2.88, 21.97], [-5.98, -8.29, 22.28], [-9.67, -4.8, 22.63], [-5.14, -1.54, 22.86], [-8.06, -5.71, 23.21], [-9.04, -3.21, 23.53], [-8.51, -0.69, 24.05], [-6.1, -1.95, 24.47], [-6.53, -7.19, 24.78], [-5.64, -4.82, 24.55], [-7.33, -1.06, 25.6], [-7.36, -5.46, 25.02], [-7.68, -2.82, 26.26], [-8.69, -7.21, 26.19], [-1.37, -1.43, 7.41], [-10.28, -6.95, 6.89], [-4.78, -2.91, 8.0], [-9.88, -8.16, 8.15], [-3.09, -3.71, 8.65], [-3.86, -1.23, 8.45], [-13.22, -6.95, 8.97], [-10.89, -8.26, 9.75], [-11.18, -5.56, 9.95], [-10.1, -3.03, 9.85], [-12.19, -7.09, 10.59], [-2.41, -3.8, 10.51], [-3.7, -0.31, 11.23], [-3.94, -5.72, 11.45], [-10.99, -7.14, 12.14], [-10.68, -4.25, 12.29], [-4.67, -0.77, 12.98], [-9.87, -5.77, 13.01], [-3.03, -1.41, 13.6], [-4.24, -7.33, 13.61], [-3.97, -4.67, 13.98], [-10.99, -6.0, 14.56], [-1.9, -3.34, 14.93], [-0.69, -0.94, 14.93], [-2.85, -4.9, 15.52], [-2.33, -1.59, 15.55], [-3.7, -6.41, 16.17], [-3.96, -3.57, 16.42], [-10.98, -4.97, 17.04], [-1.36, -2.12, 17.29], [-4.67, -6.95, 17.91], [-9.87, -3.64, 17.94], [-12.39, -7.59, 18.53], [-4.24, -5.19, 18.54], [-3.97, -2.53, 18.91], [-10.99, -3.87, 19.48], [-1.9, -1.21, 19.85], [-10.05, -7.12, 19.86], [-2.85, -2.76, 20.45], [-11.69, -7.76, 20.48], [-3.65, -4.34, 21.03], [-3.96, -1.4, 21.31], [-1.64, -2.83, 22.03], [-6.07, -0.02, 22.25], [-4.77, -4.85, 22.69], [-9.86, -1.51, 23.01], [-12.63, -5.82, 23.28], [-4.12, -3.13, 23.34], [-3.94, -0.34, 23.77], [-1.64, -1.6, 24.61], [-11.23, -7.69, 24.95], [-10.35, -5.11, 24.63], [-2.93, -0.37, 25.42], [-11.91, -5.94, 25.29], [-3.81, -1.82, 26.21], [-8.51, -0.12, 26.71], [-5.84, -3.41, 46.87], [-4.45, -1.87, 46.06], [-6.5, -1.44, 45.32], [-4.46, -1.86, 43.91], [-6.47, -1.46, 43.16], [-5.8, -3.44, 42.42], [-6.44, -1.48, 40.96], [-5.78, -3.46, 40.22], [-4.45, -1.87, 39.48], [-5.77, -3.46, 38.01], [-4.44, -1.87, 37.27], [-6.45, -1.47, 36.53], [-4.44, -1.88, 35.06], [-6.45, -1.48, 34.32], [-5.78, -3.45, 33.58], [-6.46, -1.55, 32.14], [-5.76, -3.41, 31.39], [-4.46, -1.87, 30.72], [-5.85, -3.23, 28.98], [-4.45, -1.95, 28.17], [-6.14, -0.91, 27.16], [-6.51, -6.97, 46.87], [-5.12, -5.43, 46.06], [-7.17, -5.0, 45.32], [-5.13, -5.42, 43.91], [-7.14, -5.02, 43.16], [-6.47, -7.0, 42.42], [-7.11, -5.04, 40.96], [-6.45, -7.02, 40.22], [-5.12, -5.43, 39.48], [-6.44, -7.02, 38.01], [-5.11, -5.44, 37.27], [-7.12, -5.04, 36.53], [-5.1, -5.44, 35.06], [-7.12, -5.04, 34.32], [-6.45, -7.02, 33.58], [-7.05, -5.07, 32.17], [-6.51, -6.99, 31.37], [-5.2, -5.35, 30.53], [-6.72, -7.33, 29.34], [-5.03, -5.33, 28.52], [-6.83, -5.23, 27.56], [-9.19, -4.59, 46.87], [-7.8, -3.05, 46.06], [-9.85, -2.63, 45.32], [-7.8, -3.05, 43.91], [-9.82, -2.65, 43.16], [-9.14, -4.63, 42.42], [-9.79, -2.67, 40.96], [-9.12, -4.64, 40.22], [-7.79, -3.06, 39.48], [-9.12, -4.65, 38.01], [-7.78, -3.06, 37.27], [-9.8, -2.66, 36.53], [-7.78, -3.06, 35.06], [-9.79, -2.67, 34.32], [-9.13, -4.64, 33.58], [-9.73, -2.67, 32.23], [-9.11, -4.66, 31.47], [-7.83, -3.24, 30.6], [-9.1, -4.95, 28.74], [-7.89, -3.3, 28.27], [-9.85, -2.71, 27.79], [-9.86, -8.16, 46.87], [-8.46, -6.62, 46.06], [-10.51, -6.19, 45.32], [-8.47, -6.61, 43.91], [-10.48, -6.21, 43.16], [-9.81, -8.19, 42.42], [-10.45, -6.23, 40.96], [-9.79, -8.21, 40.22], [-8.46, -6.62, 39.48], [-9.79, -8.21, 38.01], [-8.45, -6.62, 37.27], [-10.46, -6.22, 36.53], [-8.45, -6.63, 35.06], [-10.46, -6.23, 34.32], [-9.8, -8.2, 33.58], [-10.55, -6.18, 32.12], [-9.74, -8.21, 31.3], [-8.55, -6.56, 30.79], [-9.58, -8.21, 29.02], [-8.25, -6.77, 28.21], [-11.1, -6.07, 27.2], [-12.53, -5.78, 46.87], [-11.14, -4.24, 46.06], [-3.83, -3.81, 45.32], [-11.15, -4.23, 43.91], [-3.8, -3.84, 43.16], [-12.49, -5.82, 42.42], [-3.77, -3.86, 40.96], [-12.47, -5.83, 40.22], [-11.13, -4.24, 39.48], [-12.46, -5.83, 38.01], [-11.13, -4.25, 37.27], [-3.78, -3.85, 36.53], [-11.12, -4.25, 35.06], [-3.77, -3.85, 34.32], [-12.47, -5.83, 33.58], [-3.7, -3.92, 32.04], [-12.5, -5.93, 31.42], [-10.83, -3.94, 30.48], [-12.13, -5.75, 29.43], [-11.15, -4.18, 28.44], [-3.74, -4.0, 27.69], [-8.52, -1.03, 46.87], [-11.81, -7.8, 46.06], [-4.5, -7.38, 45.32], [-11.82, -7.8, 43.91], [-4.47, -7.4, 43.16], [-8.48, -1.07, 42.42], [-4.44, -7.42, 40.96], [-8.45, -1.08, 40.22], [-11.8, -7.81, 39.48], [-8.45, -1.08, 38.01], [-11.8, -7.81, 37.27], [-4.45, -7.41, 36.53], [-11.79, -7.81, 35.06], [-4.44, -7.41, 34.32], [-8.46, -1.08, 33.58], [-4.44, -7.4, 32.06], [-8.39, -1.21, 31.35], [-11.71, -7.92, 30.61], [-8.13, -1.28, 29.09], [-11.81, -7.75, 28.43], [-4.45, -7.23, 28.53], [-2.5, -2.22, 46.87], [-1.11, -0.68, 46.06], [-3.16, -0.25, 45.32], [-1.12, -0.67, 43.91], [-3.13, -0.27, 43.16], [-2.46, -2.25, 42.42], [-3.1, -0.29, 40.96], [-2.44, -2.27, 40.22], [-1.1, -0.68, 39.48], [-2.43, -2.27, 38.01], [-1.1, -0.69, 37.27], [-3.11, -0.29, 36.53], [-1.09, -0.69, 35.06], [-3.1, -0.29, 34.32], [-2.44, -2.27, 33.58], [-3.02, -0.29, 32.07], [-2.41, -2.25, 31.32], [-0.93, -0.85, 30.6], [-2.58, -2.08, 29.05], [-0.8, -0.76, 28.49], [-2.1, -0.09, 27.12]], "relaxed_positions_A": [[-6.05, -1.43, 7.41], [-5.6, -6.95, 6.89], [-9.46, -2.91, 8.0], [-5.2, -8.16, 8.15], [-7.77, -3.71, 8.65], [-8.54, -1.23, 8.45], [-8.54, -6.95, 8.97], [-6.21, -8.26, 9.75], [-6.5, -5.56, 9.95], [-5.42, -3.03, 9.85], [-7.51, -7.09, 10.59], [-7.09, -3.8, 10.51], [-8.38, -0.31, 11.23], [-8.62, -5.72, 11.45], [-6.31, -7.14, 12.14], [-6.0, -4.25, 12.29], [-9.35, -0.77, 12.98], [-5.19, -5.77, 13.01], [-7.71, -1.41, 13.6], [-8.92, -7.33, 13.61], [-8.65, -4.67, 13.98], [-6.31, -6.0, 14.56], [-6.58, -3.34, 14.93], [-5.37, -0.94, 14.93], [-7.53, -4.9, 15.52], [-7.01, -1.59, 15.55], [-8.38, -6.41, 16.17], [-8.64, -3.57, 16.42], [-6.3, -4.97, 17.04], [-6.04, -2.12, 17.29], [-9.35, -6.95, 17.91], [-5.19, -3.64, 17.94], [-7.71, -7.59, 18.53], [-8.92, -5.19, 18.54], [-8.65, -2.53, 18.91], [-6.31, -3.87, 19.48], [-6.58, -1.21, 19.85], [-5.37, -7.12, 19.86], [-7.53, -2.76, 20.45], [-7.01, -7.76, 20.48], [-8.44, -4.27, 21.06], [-8.63, -1.47, 21.42], [-6.29, -2.86, 21.96], [-5.97, -8.29, 22.26], [-9.66, -4.8, 22.64], [-5.14, -1.54, 22.85], [-8.04, -5.68, 23.18], [-9.06, -3.21, 23.52], [-8.53, -0.7, 24.04], [-6.12, -1.95, 24.43], [-6.55, -7.19, 24.74], [-5.61, -4.82, 24.55], [-7.33, -1.07, 25.58], [-7.33, -5.46, 25.0], [-7.72, -2.81, 26.23], [-8.7, -7.23, 26.17], [-1.37, -1.43, 7.41], [-10.28, -6.95, 6.89], [-4.78, -2.91, 8.0], [-9.88, -8.16, 8.15], [-3.09, -3.71, 8.65], [-3.86, -1.23, 8.45], [-13.22, -6.95, 8.97], [-10.89, -8.26, 9.75], [-11.18, -5.56, 9.95], [-10.1, -3.03, 9.85], [-12.19, -7.09, 10.59], [-2.41, -3.8, 10.51], [-3.7, -0.31, 11.23], [-3.94, -5.72, 11.45], [-10.99, -7.14, 12.14], [-10.68, -4.25, 12.29], [-4.67, -0.77, 12.98], [-9.87, -5.77, 13.01], [-3.03, -1.41, 13.6], [-4.24, -7.33, 13.61], [-3.97, -4.67, 13.98], [-10.99, -6.0, 14.56], [-1.9, -3.34, 14.93], [-0.69, -0.94, 14.93], [-2.85, -4.9, 15.52], [-2.33, -1.59, 15.55], [-3.7, -6.41, 16.17], [-3.96, -3.57, 16.42], [-10.98, -4.97, 17.04], [-1.36, -2.12, 17.29], [-4.67, -6.95, 17.91], [-9.87, -3.64, 17.94], [-12.39, -7.59, 18.53], [-4.24, -5.19, 18.54], [-3.97, -2.53, 18.91], [-10.99, -3.87, 19.48], [-1.9, -1.21, 19.85], [-10.05, -7.12, 19.86], [-2.85, -2.76, 20.45], [-11.69, -7.76, 20.48], [-3.65, -4.33, 21.02], [-3.96, -1.41, 21.3], [-1.65, -2.82, 22.02], [-6.06, -0.03, 22.23], [-4.76, -4.85, 22.68], [-9.86, -1.51, 22.99], [-12.6, -5.79, 23.24], [-4.13, -3.12, 23.32], [-3.95, -0.34, 23.76], [-1.66, -1.59, 24.56], [-11.23, -7.71, 24.92], [-10.33, -5.14, 24.61], [-2.93, -0.37, 25.39], [-11.89, -5.97, 25.27], [-3.8, -1.8, 26.2], [-8.49, -0.1, 26.68], [-5.86, -3.41, 46.84], [-4.46, -1.87, 46.04], [-6.51, -1.44, 45.29], [-4.47, -1.86, 43.88], [-6.48, -1.46, 43.13], [-5.81, -3.44, 42.4], [-6.45, -1.48, 40.93], [-5.79, -3.46, 40.19], [-4.46, -1.87, 39.45], [-5.78, -3.46, 37.99], [-4.45, -1.88, 37.25], [-6.46, -1.48, 36.51], [-4.45, -1.88, 35.04], [-6.46, -1.48, 34.3], [-5.8, -3.46, 33.56], [-6.46, -1.56, 32.1], [-5.77, -3.42, 31.36], [-4.48, -1.87, 30.66], [-5.84, -3.25, 28.94], [-4.46, -1.95, 28.16], [-6.15, -0.93, 27.13], [-6.52, -6.97, 46.84], [-5.13, -5.43, 46.04], [-7.18, -5.01, 45.29], [-5.14, -5.42, 43.88], [-7.15, -5.03, 43.13], [-6.48, -7.01, 42.4], [-7.12, -5.05, 40.93], [-6.46, -7.02, 40.19], [-5.13, -5.44, 39.45], [-6.45, -7.02, 37.99], [-5.12, -5.44, 37.25], [-7.13, -5.04, 36.51], [-5.12, -5.44, 35.04], [-7.13, -5.04, 34.3], [-6.46, -7.02, 33.56], [-7.06, -5.06, 32.14], [-6.52, -7.0, 31.35], [-5.22, -5.37, 30.5], [-6.75, -7.37, 29.31], [-5.02, -5.33, 28.48], [-6.83, -5.25, 27.53], [-9.2, -4.6, 46.84], [-7.81, -3.06, 46.04], [-9.86, -2.63, 45.29], [-7.81, -3.05, 43.88], [-9.83, -2.65, 43.13], [-9.16, -4.63, 42.4], [-9.8, -2.67, 40.93], [-9.13, -4.65, 40.19], [-7.8, -3.06, 39.45], [-9.13, -4.65, 37.99], [-7.8, -3.06, 37.25], [-9.81, -2.67, 36.51], [-7.79, -3.07, 35.04], [-9.8, -2.67, 34.3], [-9.14, -4.64, 33.56], [-9.74, -2.67, 32.2], [-9.12, -4.66, 31.45], [-7.84, -3.25, 30.55], [-9.11, -4.96, 28.71], [-7.9, -3.31, 28.24], [-9.84, -2.71, 27.78], [-9.87, -8.16, 46.84], [-8.48, -6.62, 46.04], [-10.53, -6.19, 45.29], [-8.48, -6.61, 43.88], [-10.5, -6.21, 43.13], [-9.83, -8.19, 42.4], [-10.47, -6.23, 40.93], [-9.8, -8.21, 40.19], [-8.47, -6.62, 39.45], [-9.8, -8.21, 37.99], [-8.46, -6.63, 37.25], [-10.48, -6.23, 36.51], [-8.46, -6.63, 35.04], [-10.47, -6.23, 34.3], [-9.81, -8.21, 33.56], [-10.56, -6.18, 32.1], [-9.74, -8.21, 31.28], [-8.55, -6.56, 30.77], [-9.6, -8.2, 28.99], [-8.26, -6.78, 28.17], [-11.1, -6.07, 27.15], [-12.54, -5.78, 46.84], [-11.15, -4.24, 46.04], [-3.84, -3.82, 45.29], [-11.16, -4.24, 43.88], [-3.81, -3.84, 43.13], [-12.5, -5.82, 42.4], [-3.78, -3.86, 40.93], [-12.48, -5.84, 40.19], [-11.14, -4.25, 39.45], [-12.47, -5.84, 37.99], [-11.14, -4.25, 37.25], [-3.79, -3.85, 36.51], [-11.13, -4.25, 35.04], [-3.78, -3.86, 34.3], [-12.48, -5.83, 33.56], [-3.72, -3.92, 32.0], [-12.5, -5.93, 31.39], [-10.85, -3.95, 30.45], [-12.15, -5.74, 29.39], [-11.16, -4.17, 28.41], [-3.75, -4.0, 27.65], [-8.53, -1.04, 46.84], [-11.82, -7.81, 46.04], [-4.51, -7.38, 45.29], [-11.83, -7.8, 43.88], [-4.48, -7.4, 43.13], [-8.49, -1.07, 42.4], [-4.45, -7.42, 40.93], [-8.46, -1.09, 40.19], [-11.81, -7.81, 39.45], [-8.46, -1.09, 37.99], [-11.81, -7.81, 37.25], [-4.46, -7.41, 36.51], [-11.8, -7.82, 35.04], [-4.45, -7.42, 34.3], [-8.47, -1.08, 33.56], [-4.45, -7.41, 32.03], [-8.4, -1.21, 31.32], [-11.72, -7.91, 30.58], [-8.12, -1.28, 29.07], [-11.82, -7.76, 28.41], [-4.46, -7.24, 28.51], [-2.51, -2.22, 46.84], [-1.12, -0.68, 46.04], [-3.17, -0.26, 45.29], [-1.13, -0.67, 43.88], [-3.14, -0.28, 43.13], [-2.47, -2.26, 42.4], [-3.11, -0.3, 40.93], [-2.45, -2.27, 40.19], [-1.11, -0.69, 39.45], [-2.44, -2.28, 37.99], [-1.11, -0.69, 37.25], [-3.12, -0.29, 36.51], [-1.1, -0.69, 35.04], [-3.12, -0.29, 34.3], [-2.45, -2.27, 33.56], [-3.03, -0.3, 32.04], [-2.42, -2.25, 31.29], [-0.93, -0.86, 30.57], [-2.59, -2.08, 29.02], [-0.8, -0.76, 28.47], [-2.07, -0.09, 27.06]], "largest_force_eV_per_A": 0.048}, "notes_on_the_results": {"warnings": ["The joined cell has rearranged, moving an atom of O in ZrO₂ by 1.2 Å, and another search could end elsewhere."]}, "run_times": ["structure search with the learned potential PET-MAD and D3 (259 atoms): 929 s on 16 vCPUs (Intel Xeon).", "r²SCAN+rVV10 potentials and edges of a bulk crystal in our DFT code, 2 runs (3 to 14 atoms): 3 to 13 s each on 16 vCPUs (AMD EPYC).", "HSE06 band edges of a bulk crystal in our DFT code, 2 runs (3 to 14 atoms): 7 to 17 s each on 16 vCPUs (AMD EPYC, Intel Xeon).", "r²SCAN+rVV10 relaxation of a slab in our DFT code, 3 runs (112 to 259 atoms): 106 to 918 s each on 16 vCPUs (AMD EPYC).", "r²SCAN+rVV10 single point of a slab in our DFT code (259 atoms): 287 s on 60 vCPUs (AMD EPYC).", "r²SCAN+rVV10 single point of a slab in our DFT code, 2 runs (112 to 147 atoms): 88 to 163 s each on 16 vCPUs (AMD EPYC)."]}